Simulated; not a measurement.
{"material": "P4/nmm SnO(001) on Fm-3m MgS(100)", "family": "junctions of semiconductors and insulators", "design": {"substrate": "MgS", "film": "SnO", "fit": 1}, "method": "One abrupt interface between two stoichiometric slabs in vacuum, at 0 K, with the film strained to the substrate. Indices are on the axes of each space group's standard setting. Each crystal was relaxed beforehand in r²SCAN+rVV10 in VASP. The learned potential PET-MAD ranked its faces and endings, and with D3 chose the arrangement, and but for magnetic metals and some other magnets set the film's thinning and inner displacements and each slab's far face, which DFT holds as they are. r²SCAN+rVV10 in our DFT code (PAW, 480 eV, dipole correction) relaxed up to 6 Å on each side of the interface, and the same atoms of each slab alone, for up to three pairs of endings. The values are those of the pair with the highest work of separation less the cost of its two cuts, which is the potential's less what the bare slabs gain in DFT. Band edges are those of the unstrained bulk crystals in HSE06, plus any spin–orbit shift from r²SCAN in VASP, lined up by the atoms' potentials in each slab's middle, and followed to the interface along any field there.", "check_against_measurements": {"summary": "The valence offsets were compared with published measurements on 103 pairs, whatever face was measured, and the conduction offsets on 40, many of them derived from measured gaps. They were 0.91 and 0.93 eV off (root mean square). Half of the valence offsets were within 0.38 eV, but 19 missed by over 1 eV, and the worst by 3.9 eV. Sorted afterwards, those with a face that is said to be made neutral by a partly filled plane, or with a warning of a field, did no better than predicting no change, and those with a gap of over 6 eV were about 1.2 eV off. The work and the dipole are unchecked. About a fifth of the library was added after this comparison: most of its magnets, ordered alloys and semimetals, every crystal of over 24 atoms, and those with Pr, Nd or a noble gas.", "properties": {"valence offset": {"bar": "missed, with a mean error in a change of 0.92 eV, against a bar of 0.35 and 1.76 for predicting no change", "least_change_taken_as_resolved": "0.95 eV"}, "conduction offset": {"bar": "missed, with a mean error in a change of 0.70 eV, against a bar of 0.35 and 1.42 for predicting no change", "least_change_taken_as_resolved": "0.95 eV"}}}, "known_limit": "Our DFT code often warns that a k-mesh, which is shifted off Γ, lacks the crystal's symmetry. For 107 bulk crystals with that warning, the HSE06 gaps were within 0.1 eV of VASP's. Its effect on the slabs is untested.", "warnings": ["Nothing tests how far the two crystals would react in time, or whether this interface could be grown. Other faces, endings or oxygen contents can give very different values."], "caution": "Some of these results are doubtful; see the notes after them.", "substrate": {"formula": "MgS", "space_group": "Fm-3m", "lattice_lengths_A": [5.18, 5.18, 5.18], "face": "(100)", "cells_in_the_ending": 1, "outer_planes_before_relaxing": "MgS, MgS at 2.6 Å", "on_the_relaxed_bare_face": "each element's outermost atom lies at a depth of 0.0 Å for S and 0.2 Å for Mg", "hse06_gap_eV": 3.83, "r2scan_rvv10_gap_without_spin_orbit_coupling_eV": 3.46, "spin_orbit_coupling_included": false, "bare_ionisation_energy_eV": 6.0, "bare_electron_affinity_eV": 2.17}, "film": {"formula": "SnO", "space_group": "P4/nmm", "lattice_lengths_A": [3.797, 3.797, 4.771], "face": "(001)", "cells_in_the_ending": 1, "outer_planes_before_relaxing": "Sn, O₂ at 1.2 Å, Sn at 2.3 Å", "on_the_relaxed_bare_face": "each element's outermost atom lies at a depth of 0.0 Å for Sn and 1.2 Å for O", "note": "The lattice lengths are the unstrained crystal's, and the bare levels the strained film's.", "hse06_gap_eV": 0.24, "r2scan_rvv10_gap_without_spin_orbit_coupling_eV": -0.01, "spin_orbit_coupling_included": true, "bare_ionisation_energy_eV": 4.39, "bare_electron_affinity_eV": 4.15}, "fit": "1 cell of SnO(001) on 1 of MgS(100), with [010] along [011], in 13.4 Å² and 34 atoms; the film is strained by −3.5% and −3.5% in the plane and +3.1% along its normal", "values": {"valence_offset_eV": 1.16, "conduction_offset_eV": -2.43, "work_of_separation_J_per_m2": 0.55, "shortest_distance_across_A": 3.08, "interface_dipole_eV": -0.45, "alignment": "straddling (type I), with the lower conduction edge in SnO and the higher valence edge in SnO"}, "standard_errors": {}, "definitions": {"valence_offset_eV": "The film's valence edge less the substrate's.", "conduction_offset_eV": "The film's conduction edge less the substrate's.", "work_of_separation_J_per_m2": "The energy to part the interface into two relaxed slabs, with the film still strained.", "shortest_distance_across_A": "The shortest distance between an atom of the substrate and one of the film.", "interface_dipole_eV": "How far joining raises the film's levels against the substrate's, from where a common vacuum level puts them."}, "search": ["the learned potential PET-MAD, with D3's dispersion, relaxed 32 placings, and has a work of separation of 0.55 J/m² for this one", "MgS ends, before relaxing and in one cell of its face, in MgS, MgS at 2.6 Å", "SnO ends, before relaxing and in one cell of its face, in Sn, O₂ at 1.2 Å, Sn at 2.3 Å"], "other_endings": [], "bonding": "shortest distance across 3.08 Å (Sn–Mg, the film's atom first); contacts within 1.17 times their covalent radii and 0.7 Å of both atoms' shortest: Sn–Mg 7.5 per nm² at 3.08 Å", "structure": {"cell_A": [[3.663, 0.0, 0.0], [0.0, 3.663, 0.0], [0.0, 0.0, 56.0]], "symbols": "Mg S Mg S Mg S Mg S Mg S Mg S Mg S Sn O O Sn Sn O O Sn Sn O O Sn Sn O O Sn Sn O O Sn", "substrate_atoms": 14, "positions_from_the_learned_potential_A": [[3.66, 3.66, 7.65], [1.83, 1.83, 7.47], [1.83, 1.83, 10.08], [3.66, 3.66, 10.16], [0.0, 0.0, 12.72], [1.83, 1.83, 12.72], [1.83, 1.83, 15.31], [3.66, 0.0, 15.31], [0.0, 0.0, 17.9], [1.83, 1.83, 17.9], [1.83, 1.83, 20.54], [0.0, 0.0, 20.47], [0.0, 0.0, 22.99], [1.83, 1.83, 23.14], [1.83, 1.82, 48.53], [3.66, 1.82, 47.32], [1.83, 3.66, 47.32], [3.66, 3.66, 46.13], [1.84, 1.82, 43.47], [0.0, 1.82, 42.28], [1.83, 3.65, 42.28], [0.0, 3.65, 41.08], [1.84, 1.82, 38.55], [0.0, 1.82, 37.36], [1.83, 3.65, 37.36], [0.0, 3.65, 36.16], [1.84, 1.82, 33.64], [0.0, 1.82, 32.44], [1.83, 3.65, 32.44], [0.0, 3.65, 31.24], [1.83, 1.82, 28.47], [3.66, 1.82, 27.27], [1.83, 3.65, 27.27], [0.0, 3.65, 26.08]], "relaxed_positions_A": [[3.66, 3.66, 7.65], [1.83, 1.83, 7.47], [1.83, 1.83, 10.08], [3.66, 3.66, 10.16], [0.0, 0.0, 12.72], [1.83, 1.83, 12.72], [1.83, 1.83, 15.31], [3.66, 0.0, 15.31], [0.0, 0.0, 17.9], [1.83, 1.83, 17.9], [1.83, 1.83, 20.54], [-0.0, -0.0, 20.49], [-0.0, -0.0, 23.02], [1.83, 1.83, 23.16], [1.82, 1.83, 48.35], [3.65, 1.83, 47.14], [1.82, 3.66, 47.14], [3.66, 3.66, 45.95], [1.83, 1.83, 43.29], [-0.0, 1.83, 42.09], [1.83, 3.66, 42.09], [-0.0, 3.66, 40.9], [1.83, 1.83, 38.37], [-0.0, 1.83, 37.18], [1.83, 3.66, 37.18], [-0.0, 3.66, 35.98], [1.83, 1.83, 33.45], [-0.0, 1.83, 32.26], [1.83, 3.66, 32.26], [-0.0, 3.66, 31.06], [1.83, 1.83, 28.47], [3.66, 1.83, 27.28], [1.83, 3.66, 27.28], [-0.0, 3.66, 26.09]], "largest_force_eV_per_A": 0.031}, "notes_on_the_results": {"warnings": ["r²SCAN all but closes SnO's gap, so its edges are less sure."]}, "run_times": ["structure search with the learned potential PET-MAD and D3 (34 atoms): 76 s on 16 vCPUs (AMD EPYC).", "r²SCAN+rVV10 potentials and edges of a bulk crystal in our DFT code, 2 runs (2 to 4 atoms): 3 to 7 s each on 16 vCPUs (AMD EPYC, Intel Xeon).", "HSE06 band edges of a bulk crystal in our DFT code, 2 runs (2 to 4 atoms): 4 to 8 s each on 16 vCPUs (AMD EPYC).", "r²SCAN+rVV10 relaxation of a slab in our DFT code, 3 runs (14 to 34 atoms): 19 to 63 s each on 16 vCPUs (AMD EPYC).", "r²SCAN+rVV10 single point of a slab in our DFT code, 3 runs (14 to 34 atoms): 11 to 33 s each on 16 vCPUs (AMD EPYC)."]}